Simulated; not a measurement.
{"formula": "Ta2Se3", "space_group": "C2/m", "property": "orbital make-up of the electronic states", "method": {"name": "r²SCAN, with Löwdin's projections of the states", "program": "our DFT code", "known_error": "In our tests on 61 crystals, our DFT code and VASP agreed within 0.05 eV on a centre and 1 point on a share nine times in ten, but another choice of orbitals often changes a share by 10 to 60% of itself, and typically moves a centre by 0.1 eV, or by 0.3 for an early metal's d and 0.7 for a metal's p."}, "notes": ["Our DFT code projects the states on free atoms' orbitals, made orthogonal by Löwdin's method, and our own script averages over energy, so counts and shares are approximate.", "A shell's centre is the mean energy of the middle 80% of its filled states, over all its element's atoms, and its marks are the means around their 10% and 90% points. Its count includes its share of the bonds, so a formally empty shell has one too.", "Energies are from the Fermi level, and states are counted down to −17 eV. A shell may have gaps between its marks, so its centre is a mean and needn't be a level. Weight in a distant band can pull a mark far out, and the centre too.", "Densities of states are of both spins, and are converged to about 5%, except beside narrow peaks and in dips. Those at the Fermi level are averaged over about 0.1 eV, so beside a steep edge they take in its tail.", "The rest of the states lies in shells that aren't named, such as most elements' outer s, or in no orbital, as between the atoms. Most metals' empty p shells aren't projected on, so their neighbours' counts and shares take in part of that weight.", "These states are calculated without spin–orbit coupling, which would split Se 4p and Ta 5d."], "caution": "The crystal's structure or ground state is in some doubt; see the notes after the results.", "structure": {"cell": {"a": 14.328, "b": 3.417, "c": 9.997, "beta": 122.72}, "sites": [["Ta", "4i", 0.1674, 0, 0.3802], ["Ta", "4i", 0.2551, 0, 0.1274], ["Se", "4i", 0.0948, 0, 0.8294], ["Se", "4i", 0.3715, 0, 0.4606], ["Se", "4i", 0.3764, 0, 0.8467]], "relaxed_in": "r²SCAN", "starting_structure": "a guess, made by putting other elements into another crystal's structure, and relaxing or resizing it with learned potentials"}, "values": {"filled_shells": {"Ta 5d": {"electrons_per_atom": 4.0, "centre_eV": -3.02, "lower_mark_eV": null, "upper_mark_eV": -0.6}, "Se 4p": {"electrons_per_atom": 4.4, "centre_eV": -4.07, "lower_mark_eV": -6.2, "upper_mark_eV": -1.8}}, "states_at_the_fermi_level_per_eV_per_atom": 0.33, "mean_states_per_eV_per_atom_in_ranges_from_the_fermi_level": {"−1.5 to 0 eV": 0.5, "−0.3 to 0 eV": 0.31, "0 to 0.3 eV": 0.32, "0 to 1.5 eV": 0.3}, "shares_at_the_fermi_level_percent": {"Ta 5d": 71, "Se 4p": 25, "the rest": 4}, "states_at_the_fermi_level_per_eV_per_atom_of_its_element": {"Ta 5d": 0.58, "Se 4p": 0.13}}, "ground_state": {"method": "r²SCAN", "program": "our DFT code", "energy_above_hull_meV_per_atom": 12, "magnetic_order": "ferromagnetic", "kind_of_order_is_decided_in_this_method": false}, "notes_on_the_results": {"notes": ["Part of Ta 5d lies far down, among the s bands, which pull its lower mark down to −8.4 eV, so that isn't given as a value.", "Within 1.5 eV of the Fermi level the density of states, per eV and atom and averaged over about 0.1 eV, is highest (0.75) at −1.00 eV. It stays above half of that from −1.73 to −0.38 eV, which reaches beyond those 1.5 eV. Within 1.5 eV of the Fermi level it is lowest (0.12) at +0.85 eV.", "The remaining notes are on the crystal's structure and ground state.", "The magnetic order is undecided, since the lowest states are too close to rank with confidence. DFT often gives a metal weak moments that the real one lacks, so this one's may not be real."]}, "run_times": {"this_property": ["Our DFT code, r²SCAN single point with density of states (10 atoms, 11×11×11 k-mesh, 20×20×20 k-mesh for the density of states, spin-polarised): 7.0 min on 16 vCPUs (AMD EPYC)."]}}